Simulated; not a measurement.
{"formula": "Rb2La2IrO7", "space_group": "R-3c", "property": "altermagnetism and spin splitting", "method": {"name": "r²SCAN", "program": "dft", "known_error": "Its classing of a given order agreed with a second analysis for all 137 antiferromagnets in our tests, so it is as sure as the calculated order and structure."}, "notes": ["The values leave out spin–orbit coupling.", "The remaining notes are on the crystal's structure and ground state.", "With spin–orbit coupling a gap in r²SCAN is usually too narrow, so it needn't be nearer the real one than the gap without.", "The magnetic orders were compared without spin–orbit coupling, which is strong on Ir, and can change which is lowest.", "r²SCAN can choose the wrong magnetic order, or give one to a crystal that really has none."], "caution": "The crystal's structure or ground state is in some doubt; see the notes after the results.", "structure": {"cell": {"a": 5.763, "c": 39.646}, "sites": [["Rb", "12c", 0, 0, 0.087], ["La", "12c", 0, 0, 0.1918], ["Ir", "6b", 0, 0, 0], ["O", "6a", 0, 0, 0.25], ["O", "36f", 0.0183, 0.4345, 0.1929]], "relaxed_in": "r²SCAN", "starting_structure": "a guess, made by putting other elements into another crystal's structure, and relaxing or resizing it with learned potentials"}, "values": {"is_altermagnet": false, "largest_spin_moment_within_a_sphere_μB": 1.16, "best_other_order_less_best_altermagnet_meV_per_magnetic_atom": -14}, "ground_state": {"method": "r²SCAN", "program": "dft", "energy_above_hull_meV_per_atom": 0, "magnetic_order": "antiferromagnetic"}, "notes_on_the_results": {"notes": ["In the calculated order, spins are opposed in 2/3 of the Ir–Ir pairs at 5.76 Å and in 1/3 at 7.40 Å. The real crystal's pattern can be another.", "It isn't an altermagnet, since a translation takes one spin's atoms to the other's, which makes the two spins' bands the same at every k-point. Of the orders that were searched, the best altermagnet lies 14 meV per Ir higher. That compares the best order of each sort on the structure and k-points of the search's rougher runs, and so leaves out what each gains by relaxing.", "The remaining notes are on the crystal's structure and ground state.", "The ground state's band edges weren't searched for again with spin–orbit coupling, so its gap with that may be too wide.", "Without a U, the gap in r²SCAN of a compound with moments on an open d shell can be several times too narrow."]}}